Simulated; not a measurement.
{"formula": "InCr5Se8", "space_group": "Cm", "property": "surface energy and band edges", "of": {"face": "(0 0 1)", "terminations": ["Se (out of InSe), with Cr at 1.37 Å beneath it as cut", "In (out of InSe), with Se at 0.16 Å beneath it as cut"]}, "method": {"name": "r²SCAN on a slab", "program": "dft"}, "notes": ["The cut shares one plane's atoms unevenly between the two sides, and a face that ends in a whole plane can have very different values.", "The cut breaks 5.7 Cr–Se (2.48 to 2.51 Å) and 5.7 In–Se (3.31 Å) bonds per nm², for the two new faces together.", "The slab's two sides differ, so its energy and stress are their means, and any pair of numbers is in the order of the terminations.", "The slab is bare and stoichiometric. A learned potential (PET-OMat) chose its cut.", "The remaining notes are on the crystal's structure and ground state.", "r²SCAN can choose the wrong magnetic order, or give one to a crystal that really has none."], "caution": "Some of these results are doubtful; see the notes after them.", "values": {"mean_surface_energy_J_per_m2": null, "ionisation_energy_eV": null, "electron_affinity_eV": null}, "structure": {"cell": {"a": 19.065, "b": 3.656, "c": 9.079, "beta": 105.31}, "sites": [["In", "2a", 0, 0, 0], ["Cr", "2a", 0.1276, 0, 0.4666], ["Cr", "2a", 0.1737, 0, 0.8247], ["Cr", "2a", 0.4682, 0, 0.4909], ["Cr", "2a", 0.7649, 0, 0.1588], ["Cr", "2a", 0.8127, 0, 0.5198], ["Se", "2a", 0.045, 0, 0.6417], ["Se", "2a", 0.2318, 0, 0.3382], ["Se", "2a", 0.2973, 0, 0.0021], ["Se", "2a", 0.3867, 0, 0.6706], ["Se", "2a", 0.5531, 0, 0.314], ["Se", "2a", 0.6394, 0, 0.9819], ["Se", "2a", 0.7078, 0, 0.6492], ["Se", "2a", 0.8924, 0, 0.3397]], "relaxed_in": "r²SCAN", "starting_structure": "a guess, made by putting other elements into another crystal's structure, and relaxing or resizing it with learned potentials", "slab": {"atoms": 42, "thickness_A": 26.3, "surface_cell": {"a": 3.66, "b": 9.71, "gamma": 79.1}}}, "ground_state": {"method": "r²SCAN", "program": "dft", "energy_above_hull_meV_per_atom": 15, "magnetic_order": "ferromagnetic"}, "notes_on_the_results": {"notes": ["As cut, the slab has an electric field inside, from a polar cut or from charge that passes between its sides, and it wasn't relaxed. Another termination of this face needn't have one. Such a field tilts a slab's levels, and makes its energy depend on its thickness. So its figures are unreliable, and none is given as a value.", "The remaining notes are on the crystal's structure and ground state.", "The gap depends on the magnetic order: on the k-points of the final runs in r²SCAN, an order with opposed spins at +3.2 meV per Cr has a gap about 0.4 eV wider than the given order's.", "Without a U, the gap in r²SCAN of a compound with moments on an open d shell can be several times too narrow."], "on_the_method": {"known_error": "None applies, since it gives no value."}}, "run_times": {"this_property": ["The learned potential PET-OMat, first guess at the structure, which DFT may not use (14 atoms): 8 s on 4 vCPUs (Intel Xeon).", "The learned potential PET-OMat, screening and relaxations of candidate slabs, 5 runs (at most 96 atoms): from 86 s (1 face) to 4.8 min (15 faces) on 16 vCPUs, summing to 11 min.", "r²SCAN single point, 27 runs (spin-polarised): from 33 s (14 atoms, 136 k-points) to 13 min (126 atoms, 8 k-points, cell with vacuum) on 16 vCPUs, summing to 2.2 h.", "r²SCAN single point, 4 runs (spin-polarised, cell with vacuum): from 10 min (126 atoms, 18 k-points) to 47 min (126 atoms, 30 k-points) on 32 vCPUs (Intel Xeon), summing to 96 min.", "r²SCAN relaxation in a fixed cell, 7 runs (spin-polarised, cell with vacuum): from 2.4 min (42 atoms, 20 k-points, 2 steps) to 8.8 min (84 atoms, 7 k-points, 5 steps) on 16 vCPUs, summing to 41 min.", "r²SCAN relaxation in a fixed cell (126 atoms, 8 k-points, spin-polarised, cell with vacuum, 11 steps): 9.4 min on 32 vCPUs (AMD EPYC).", "HSE06 single point with band energies, 2 runs (14 atoms, 36 k-points, bands at 6 k-points, spin-polarised): 1.7 to 2.3 min each on 16 vCPUs (AMD EPYC).", "PBEsol+U single point, 6 runs (14 atoms, 10 k-points, spin-polarised): 20 to 25 s each on 4 vCPUs (AMD EPYC), summing to 2.4 min.", "PBEsol+U search for the lowest filling of the orbitals (14 atoms, 10 k-points, spin-polarised, light settings): 24 s on 4 vCPUs (AMD EPYC).", "r²SCAN single point with band energies (14 atoms, 36 k-points, bands at 1 k-point, spin-polarised): 30 s on 4 vCPUs (AMD EPYC).", "r²SCAN single point with band energies (14 atoms, 80 k-points, bands at 1 k-point, spin-polarised): 23 s on 16 vCPUs (AMD EPYC).", "HSE06 single point (42 atoms, 12 k-points, spin-polarised, cell with vacuum): 18 min on 16 vCPUs (AMD EPYC).", "Together these used 111 vCPU-hours.", "These runs were for 8 cuts of its faces together."]}}